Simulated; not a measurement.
{"material": "R-3c Ba₃W₂O₉(11-20) on Fm-3m SrS(100)", "family": "junctions of semiconductors and insulators", "design": {"substrate": "SrS", "film": "Ba3W2O9", "fit": 1}, "method": "One abrupt interface between two stoichiometric slabs in vacuum, at 0 K, with the film strained to the substrate. Indices are on the axes of each space group's standard setting. Each crystal was relaxed beforehand in r²SCAN+rVV10 in VASP. The learned potential PET-MAD ranked its faces and endings, and with D3 chose the arrangement, and but for magnetic metals and some other magnets set the film's thinning and inner displacements and each slab's far face, which DFT holds as they are. r²SCAN+rVV10 in our DFT code (PAW, 480 eV, dipole correction) relaxed up to 6 Å on each side of the interface, and the same atoms of each slab alone, for up to three pairs of endings. The values are those of the pair with the highest work of separation less the cost of its two cuts, which is the potential's less what the bare slabs gain in DFT. Band edges are those of the unstrained bulk crystals in HSE06, plus any spin–orbit shift from r²SCAN in VASP, lined up by the atoms' potentials in each slab's middle, and followed to the interface along any field there.", "check_against_measurements": {"summary": "The valence offsets were compared with published measurements on 103 pairs, whatever face was measured, and the conduction offsets on 40, many of them derived from measured gaps. They were 0.91 and 0.93 eV off (root mean square). Half of the valence offsets were within 0.38 eV, but 19 missed by over 1 eV, and the worst by 3.9 eV. Sorted afterwards, those with a face that is said to be made neutral by a partly filled plane, or with a warning of a field, did no better than predicting no change, and those with a gap of over 6 eV were about 1.2 eV off. The work and the dipole are unchecked. About a fifth of the library was added after this comparison: most of its magnets, ordered alloys and semimetals, every crystal of over 24 atoms, and those with Pr, Nd or a noble gas.", "properties": {"valence offset": {"bar": "missed, with a mean error in a change of 0.92 eV, against a bar of 0.35 and 1.76 for predicting no change", "least_change_taken_as_resolved": "0.95 eV"}, "conduction offset": {"bar": "missed, with a mean error in a change of 0.70 eV, against a bar of 0.35 and 1.42 for predicting no change", "least_change_taken_as_resolved": "0.95 eV"}}}, "known_limit": "Our DFT code often warns that a k-mesh, which is shifted off Γ, lacks the crystal's symmetry. For 107 bulk crystals with that warning, the HSE06 gaps were within 0.1 eV of VASP's. Its effect on the slabs is untested.", "warnings": ["Only those faces of Ba₃W₂O₉ that have small cells were tried, so it may have one of lower energy.", "Nothing tests how far the two crystals would react in time, or whether this interface could be grown. Other faces, endings or oxygen contents can give very different values."], "substrate": {"formula": "SrS", "space_group": "Fm-3m", "lattice_lengths_A": [6.025, 6.025, 6.025], "face": "(100)", "cells_in_the_ending": 1, "outer_planes_before_relaxing": "SrS, SrS at 3.0 Å", "on_the_relaxed_bare_face": "each element's outermost atom lies at a depth of 0.0 Å for S and 0.0 Å for Sr", "hse06_gap_eV": 3.42, "r2scan_rvv10_gap_without_spin_orbit_coupling_eV": 2.86, "spin_orbit_coupling_included": true, "bare_ionisation_energy_eV": 5.1, "bare_electron_affinity_eV": 1.68}, "film": {"formula": "Ba3W2O9", "space_group": "R-3c", "lattice_lengths_A": [10.1, 10.1, 13.839], "face": "(11-20)", "cells_in_the_ending": 1, "outer_planes_before_relaxing": "Ba₃O₃, O₆ at 0.9 Å, W₄ at 1.7 Å, O₆ at 2.5 Å", "on_the_relaxed_bare_face": "each element's outermost atom lies at a depth of 0.0 Å for O, 0.2 Å for Ba and 1.5 Å for W", "note": "The lattice lengths are the unstrained crystal's, and the bare levels the strained film's.", "hse06_gap_eV": 4.92, "r2scan_rvv10_gap_without_spin_orbit_coupling_eV": 3.89, "spin_orbit_coupling_included": true, "bare_ionisation_energy_eV": 5.51, "bare_electron_affinity_eV": 0.59}, "fit": "2 cells of Ba₃W₂O₉(11-20) on 9 of SrS(100), with [2-201] along [011], in 163.3 Å² and 332 atoms; the film is strained by +4.5% and −3.1% in the plane and −0.6% along its normal", "values": {"valence_offset_eV": -1.51, "conduction_offset_eV": -0.01, "work_of_separation_J_per_m2": 0.52, "shortest_distance_across_A": 2.55, "interface_dipole_eV": -1.1, "alignment": "between types I and II, as the two conduction edges are nearly level"}, "standard_errors": {}, "definitions": {"valence_offset_eV": "The film's valence edge less the substrate's.", "conduction_offset_eV": "The film's conduction edge less the substrate's.", "work_of_separation_J_per_m2": "The energy to part the interface into two relaxed slabs, with the film still strained.", "shortest_distance_across_A": "The shortest distance between an atom of the substrate and one of the film.", "interface_dipole_eV": "How far joining raises the film's levels against the substrate's, from where a common vacuum level puts them."}, "search": ["the learned potential PET-MAD, with D3's dispersion, relaxed 32 placings, and has a work of separation of 0.56 J/m² for this one", "SrS ends, before relaxing and in one cell of its face, in SrS, SrS at 3.0 Å", "Ba₃W₂O₉ ends, before relaxing and in one cell of its face, in Ba₃O₃, O₆ at 0.9 Å, W₄ at 1.7 Å, O₆ at 2.5 Å"], "other_endings": [], "bonding": "shortest distance across 2.55 Å (O–Sr, the film's atom first); contacts within 1.17 times their covalent radii and 0.7 Å of both atoms' shortest: O–Sr 4.3 per nm² at 2.55–2.91 Å, Ba–S 3.7 per nm² at 3.08–3.57 Å, Ba–Sr 2.4 per nm² at 3.51–3.66 Å", "structure": {"cell_A": [[-12.781, 0.0, 0.0], [-4.26, -12.781, 0.0], [0.0, 0.0, 50.4]], "symbols": "Sr S Sr S Sr S Sr S Sr S Sr S Sr S Sr S Sr S Sr S Sr S Sr S Sr S Sr S Sr S Sr S Sr S Sr S Sr S Sr S Sr S Sr S Sr S Sr S Sr S Sr S Sr S Sr S Sr S Sr S Sr S Sr S Sr S Sr S Sr S Sr S Sr S Sr S Sr S Sr S Sr S Sr S Sr S Sr S Sr S Sr S Sr S Sr S Sr S Sr S Sr S Sr S Sr S Sr S Ba Ba Ba O O O O O O O O O W W W W O O O O O O O O O Ba Ba Ba Ba Ba Ba O O O O O O O O O W W W W O O O O O O O O O Ba Ba Ba Ba Ba Ba O O O O O O O O O W W W W O O O O O O O O O Ba Ba Ba Ba Ba Ba O O O O O O O O O W W W W O O O O O O O O O Ba Ba Ba Ba Ba Ba O O O O O O O O O W W W W O O O O O O O O O Ba Ba Ba Ba Ba Ba O O O O O O O O O W W W W O O O O O O O O O Ba Ba Ba Ba Ba Ba O O O O O O O O O W W W W O O O O O O O O O Ba Ba Ba Ba Ba Ba O O O O O O O O O W W W W O O O O O O O O O Ba Ba Ba", "substrate_atoms": 108, "positions_from_the_learned_potential_A": [[-10.65, -6.39, 7.19], [-12.78, -4.26, 7.15], [-12.78, -8.52, 10.14], [-10.65, -6.39, 10.15], [-10.65, -6.39, 13.16], [-12.78, -8.52, 13.16], [-12.78, -8.52, 16.17], [-10.65, -6.39, 16.17], [-10.63, -6.34, 19.16], [-12.75, -8.55, 19.18], [-12.62, -8.64, 22.12], [-10.76, -6.32, 22.1], [-10.65, -2.13, 7.19], [-17.04, -12.78, 7.15], [-12.78, -4.26, 10.14], [-10.65, -2.13, 10.15], [-10.65, -2.13, 13.16], [-12.78, -4.26, 13.16], [-12.78, -4.26, 16.17], [-10.65, -2.13, 16.17], [-10.57, -2.07, 19.25], [-12.78, -4.24, 19.06], [-12.77, -4.16, 21.86], [-10.81, -2.0, 22.25], [-6.39, -6.39, 7.19], [-8.52, -4.26, 7.15], [-8.52, -8.52, 10.14], [-6.39, -6.39, 10.15], [-6.39, -6.39, 13.16], [-8.52, -8.52, 13.16], [-8.52, -8.52, 16.17], [-6.39, -6.39, 16.17], [-6.41, -6.32, 19.3], [-8.54, -8.5, 19.12], [-8.65, -8.48, 21.96], [-6.49, -6.34, 22.37], [-6.39, -2.13, 7.19], [-12.78, -12.78, 7.15], [-8.52, -4.26, 10.14], [-6.39, -2.13, 10.15], [-6.39, -2.13, 13.16], [-8.52, -4.26, 13.16], [-8.52, -4.26, 16.17], [-6.39, -2.13, 16.17], [-6.47, -2.18, 19.3], [-8.54, -4.24, 19.17], [-8.81, -4.14, 23.04], [-6.28, -2.2, 22.33], [-10.65, -10.65, 7.19], [-12.78, -8.52, 7.15], [-12.78, -12.78, 10.14], [-10.65, -10.65, 10.15], [-10.65, -10.65, 13.16], [-8.52, 0.0, 13.16], [-8.52, 0.0, 16.17], [-10.65, -10.65, 16.17], [-10.68, -10.73, 19.18], [-8.51, -0.01, 19.11], [-8.27, -0.05, 23.38], [-10.47, -10.77, 22.14], [-14.91, -6.39, 7.19], [-4.26, -4.26, 7.15], [-4.26, -8.52, 10.14], [-14.91, -6.39, 10.15], [-2.13, -6.39, 13.16], [-4.26, -8.52, 13.16], [-4.26, -8.52, 16.17], [-2.13, -6.39, 16.17], [-14.92, -6.44, 19.24], [-4.27, -8.51, 19.26], [-4.33, -8.49, 22.44], [-14.71, -6.48, 22.26], [-2.13, -2.13, 7.19], [-8.52, -12.78, 7.15], [-4.26, -4.26, 10.14], [-2.13, -2.13, 10.15], [-2.13, -2.13, 13.16], [-4.26, -4.26, 13.16], [-4.26, -4.26, 16.17], [-2.13, -2.13, 16.17], [-2.14, -2.15, 19.12], [-4.24, -4.29, 19.24], [-4.02, -4.36, 22.37], [-2.07, -2.14, 22.03], [-6.39, -10.65, 7.19], [-8.52, -8.52, 7.15], [-8.52, -12.78, 10.14], [-6.39, -10.65, 10.15], [-6.39, -10.65, 13.16], [-4.26, 0.0, 13.16], [-4.26, 0.0, 16.17], [-6.39, -10.65, 16.17], [-6.39, -10.6, 19.19], [-4.26, -0.03, 19.07], [-4.2, -0.14, 21.87], [-6.57, -10.58, 22.2], [-14.91, -10.65, 7.19], [-4.26, -8.52, 7.15], [-17.04, -12.78, 10.14], [-14.91, -10.65, 10.15], [-14.91, -10.65, 13.16], [0.0, 0.0, 13.16], [0.0, 0.0, 16.17], [-14.91, -10.65, 16.17], [-14.88, -10.69, 19.28], [-4.29, -12.74, 19.18], [-4.44, -12.65, 22.11], [-14.91, -10.66, 22.31], [-8.1, -0.11, 43.01], [-10.91, -8.63, 43.02], [-9.55, -4.37, 43.02], [-6.63, -5.4, 43.25], [-5.31, -1.2, 43.25], [-12.36, -3.31, 43.11], [-8.79, -7.12, 42.47], [-11.67, -5.89, 42.47], [-10.2, -1.75, 42.46], [-1.74, -4.86, 42.47], [-7.24, -2.89, 42.31], [-4.71, -3.73, 42.32], [-6.41, -4.68, 41.66], [-11.88, -1.91, 41.74], [-5.53, -1.94, 41.65], [-12.84, -4.7, 41.75], [-11.14, -3.74, 40.95], [-13.58, -2.88, 40.95], [-8.04, -4.94, 40.83], [-3.91, -1.67, 40.82], [-13.82, -12.26, 40.81], [-6.65, -0.75, 40.82], [-5.97, -3.31, 40.13], [-11.66, -1.25, 40.07], [-13.07, -5.36, 40.07], [-11.7, -10.67, 39.95], [-8.77, -2.32, 39.95], [-10.23, -6.5, 39.94], [-12.36, -3.31, 38.32], [-6.65, -5.48, 38.29], [-5.29, -1.12, 38.29], [-10.9, -8.59, 38.29], [-9.55, -4.41, 38.29], [-8.09, -0.11, 38.09], [-4.51, -3.95, 37.46], [-7.44, -2.66, 37.45], [-10.3, -11.3, 37.43], [-10.16, -1.69, 37.44], [-11.45, -6.09, 37.39], [-9.02, -6.91, 37.38], [-10.68, -7.88, 36.64], [-11.91, -11.51, 36.62], [-9.78, -5.12, 36.64], [-8.55, -1.49, 36.62], [-6.89, -0.52, 35.88], [-13.58, -12.47, 35.88], [-12.29, -8.08, 35.82], [-8.17, -4.91, 35.82], [-1.04, -2.65, 35.8], [-10.9, -3.95, 35.81], [-10.23, -6.5, 35.16], [-11.69, -10.81, 34.97], [-8.78, -2.19, 34.97], [-11.68, -1.12, 34.97], [-13.04, -5.48, 34.97], [-5.97, -3.3, 34.94], [-8.1, -0.11, 33.29], [-10.91, -8.68, 33.27], [-9.55, -4.32, 33.27], [-6.64, -5.39, 33.27], [-5.29, -1.22, 33.27], [-12.35, -3.31, 33.07], [-8.77, -7.15, 32.43], [-11.7, -5.85, 32.43], [-10.3, -1.71, 32.41], [-1.64, -4.88, 32.42], [-7.19, -2.89, 32.36], [-4.75, -3.72, 32.36], [-6.42, -4.68, 31.62], [-11.91, -1.93, 31.6], [-5.52, -1.93, 31.61], [-12.81, -4.68, 31.6], [-11.15, -3.72, 30.85], [-13.58, -2.89, 30.86], [-8.03, -4.89, 30.8], [-3.91, -1.71, 30.8], [-13.83, -12.24, 30.78], [-6.64, -0.76, 30.79], [-5.97, -3.3, 30.14], [-11.69, -1.22, 29.95], [-13.04, -5.38, 29.95], [-11.68, -10.71, 29.95], [-8.78, -2.29, 29.95], [-10.23, -6.5, 29.92], [-12.42, -3.3, 28.32], [-6.62, -5.51, 28.32], [-5.23, -1.08, 28.3], [-10.88, -8.59, 28.15], [-9.5, -4.44, 28.13], [-8.12, -0.15, 27.99], [-4.47, -3.94, 27.44], [-7.43, -2.65, 27.37], [-10.31, -11.28, 27.3], [-10.17, -1.79, 27.36], [-11.45, -6.11, 27.28], [-8.98, -6.92, 27.29], [-10.67, -7.93, 26.47], [-11.94, -11.54, 26.55], [-9.77, -5.14, 26.49], [-8.58, -1.51, 26.53], [-6.93, -0.5, 25.72], [-13.66, -12.55, 25.78], [-12.34, -8.13, 25.75], [-8.19, -4.89, 25.58], [-1.09, -2.7, 25.76], [-10.94, -3.99, 25.69], [-10.21, -6.56, 25.13], [-11.94, -10.8, 24.92], [-8.73, -2.24, 24.88], [-11.74, -1.25, 25.22], [-13.02, -5.64, 25.13], [-5.91, -3.21, 25.25], [-3.84, -6.5, 43.01], [-2.39, -2.23, 43.02], [-5.29, -10.76, 43.02], [-15.15, -11.8, 43.25], [-13.83, -7.59, 43.25], [-8.1, -9.7, 43.11], [-0.27, -0.73, 42.47], [-7.41, -12.28, 42.47], [-5.94, -8.14, 42.46], [-10.26, -11.25, 42.47], [-15.76, -9.28, 42.31], [-13.23, -10.12, 42.32], [-14.94, -11.07, 41.66], [-7.62, -8.3, 41.74], [-14.05, -8.33, 41.65], [-8.58, -11.09, 41.75], [-6.88, -10.13, 40.95], [-9.32, -9.27, 40.95], [-3.78, -11.33, 40.83], [-12.43, -8.06, 40.82], [-5.3, -5.87, 40.81], [-2.39, -7.14, 40.82], [-14.49, -9.7, 40.13], [-7.4, -7.64, 40.07], [-8.81, -11.75, 40.07], [-3.18, -4.28, 39.95], [-4.51, -8.71, 39.95], [-1.71, -0.11, 39.94], [-8.1, -9.7, 38.32], [-15.17, -11.87, 38.29], [-13.81, -7.51, 38.29], [-2.38, -2.19, 38.29], [-5.29, -10.81, 38.29], [-3.83, -6.5, 38.09], [-13.03, -10.34, 37.46], [-3.18, -9.05, 37.45], [-1.78, -4.91, 37.43], [-5.9, -8.08, 37.44], [-7.19, -12.48, 37.39], [-0.49, -0.52, 37.38], [-2.16, -1.49, 36.64], [-3.39, -5.12, 36.62], [-5.52, -11.51, 36.64], [-4.29, -7.88, 36.62], [-2.63, -6.91, 35.88], [-5.06, -6.08, 35.88], [-3.77, -1.69, 35.82], [-3.91, -11.3, 35.82], [-9.57, -9.04, 35.8], [-6.64, -10.34, 35.81], [-1.71, -0.11, 35.16], [-3.17, -4.42, 34.97], [-4.52, -8.58, 34.97], [-7.42, -7.51, 34.97], [-8.78, -11.87, 34.97], [-14.49, -9.7, 34.94], [-3.84, -6.5, 33.29], [-2.39, -2.28, 33.27], [-5.29, -10.71, 33.27], [-15.16, -11.78, 33.27], [-13.81, -7.61, 33.27], [-8.09, -9.7, 33.07], [-13.03, -0.76, 32.43], [-7.44, -12.24, 32.43], [-6.04, -8.1, 32.41], [-10.16, -11.27, 32.42], [-15.71, -9.28, 32.36], [-13.28, -10.11, 32.36], [-14.94, -11.07, 31.62], [-7.65, -8.32, 31.6], [-14.04, -8.32, 31.61], [-8.55, -11.07, 31.6], [-6.89, -10.11, 30.85], [-9.32, -9.28, 30.86], [-3.77, -11.28, 30.8], [-12.43, -8.1, 30.8], [-5.31, -5.85, 30.78], [-15.16, -7.15, 30.79], [-14.49, -9.69, 30.14], [-7.43, -7.61, 29.95], [-8.78, -11.78, 29.95], [-3.16, -4.31, 29.95], [-4.52, -8.68, 29.95], [-1.71, -0.11, 29.92], [-8.09, -9.68, 28.33], [-15.23, -11.9, 28.32], [-13.82, -7.46, 28.31], [-2.47, -2.14, 28.16], [-5.2, -10.84, 28.23], [-3.8, -6.47, 28.09], [-13.05, -10.41, 27.44], [-3.17, -9.03, 27.44], [-1.76, -4.84, 27.32], [-5.86, -8.12, 27.45], [-7.19, -12.4, 27.29], [-0.52, -0.56, 27.33], [-2.2, -1.48, 26.49], [-3.39, -5.11, 26.54], [-5.48, -11.49, 26.55], [-4.27, -7.83, 26.61], [-2.58, -6.88, 25.91], [-5.12, -6.08, 25.96], [-3.89, -1.57, 25.78], [-3.81, -11.35, 25.83], [-9.5, -9.1, 25.72], [-6.6, -10.24, 25.86], [-1.67, -0.08, 25.12], [-3.37, -4.37, 24.89], [-4.46, -8.55, 24.95], [-7.33, -7.52, 25.22], [-8.68, -11.66, 25.14], [-14.57, -9.74, 25.25]], "relaxed_positions_A": [[-10.65, -6.39, 7.19], [-12.78, -4.26, 7.15], [-12.78, -8.52, 10.14], [-10.65, -6.39, 10.15], [-10.65, -6.39, 13.16], [-12.78, -8.52, 13.16], [-12.78, -8.52, 16.17], [-10.65, -6.39, 16.17], [-10.64, -6.35, 19.14], [-12.75, -8.55, 19.19], [-12.61, -8.65, 22.1], [-10.74, -6.33, 22.11], [-10.65, -2.13, 7.19], [-17.04, -12.78, 7.15], [-12.78, -4.26, 10.14], [-10.65, -2.13, 10.15], [-10.65, -2.13, 13.16], [-12.78, -4.26, 13.16], [-12.78, -4.26, 16.17], [-10.65, -2.13, 16.17], [-10.59, -2.05, 19.22], [-12.77, -4.25, 19.07], [-12.76, -4.16, 21.85], [-10.8, -2.0, 22.26], [-6.39, -6.39, 7.19], [-8.52, -4.26, 7.15], [-8.52, -8.52, 10.14], [-6.39, -6.39, 10.15], [-6.39, -6.39, 13.16], [-8.52, -8.52, 13.16], [-8.52, -8.52, 16.17], [-6.39, -6.39, 16.17], [-6.4, -6.33, 19.27], [-8.54, -8.5, 19.12], [-8.65, -8.5, 21.94], [-6.49, -6.34, 22.37], [-6.39, -2.13, 7.19], [-12.78, -12.78, 7.15], [-8.52, -4.26, 10.14], [-6.39, -2.13, 10.15], [-6.39, -2.13, 13.16], [-8.52, -4.26, 13.16], [-8.52, -4.26, 16.17], [-6.39, -2.13, 16.17], [-6.45, -2.16, 19.26], [-8.54, -4.24, 19.28], [-8.73, -4.13, 22.69], [-6.28, -2.21, 22.33], [-10.65, -10.65, 7.19], [-12.78, -8.52, 7.15], [-12.78, -12.78, 10.14], [-10.65, -10.65, 10.15], [-10.65, -10.65, 13.16], [-8.52, 0.0, 13.16], [-8.52, 0.0, 16.17], [-10.65, -10.65, 16.17], [-10.68, -10.73, 19.16], [-8.51, -0.01, 19.14], [-8.29, -0.03, 23.35], [-10.47, -10.78, 22.15], [-14.91, -6.39, 7.19], [-4.26, -4.26, 7.15], [-4.26, -8.52, 10.14], [-14.91, -6.39, 10.15], [-2.13, -6.39, 13.16], [-4.26, -8.52, 13.16], [-4.26, -8.52, 16.17], [-2.13, -6.39, 16.17], [-14.91, -6.44, 19.21], [-4.27, -8.51, 19.29], [-4.32, -8.49, 22.42], [-14.7, -6.48, 22.28], [-2.13, -2.13, 7.19], [-8.52, -12.78, 7.15], [-4.26, -4.26, 10.14], [-2.13, -2.13, 10.15], [-2.13, -2.13, 13.16], [-4.26, -4.26, 13.16], [-4.26, -4.26, 16.17], [-2.13, -2.13, 16.17], [-2.13, -2.15, 19.1], [-4.23, -4.29, 19.26], [-4.01, -4.36, 22.34], [-2.06, -2.14, 22.06], [-6.39, -10.65, 7.19], [-8.52, -8.52, 7.15], [-8.52, -12.78, 10.14], [-6.39, -10.65, 10.15], [-6.39, -10.65, 13.16], [-4.26, 0.0, 13.16], [-4.26, 0.0, 16.17], [-6.39, -10.65, 16.17], [-6.39, -10.6, 19.16], [-4.25, -0.03, 19.07], [-4.2, -0.14, 21.86], [-6.56, -10.59, 22.21], [-14.91, -10.65, 7.19], [-4.26, -8.52, 7.15], [-17.04, -12.78, 10.14], [-14.91, -10.65, 10.15], [-14.91, -10.65, 13.16], [0.0, 0.0, 13.16], [0.0, 0.0, 16.17], [-14.91, -10.65, 16.17], [-14.87, -10.68, 19.25], [-4.29, -12.74, 19.18], [-4.43, -12.64, 22.1], [-14.89, -10.66, 22.33], [-8.11, -0.12, 43.01], [-10.93, -8.63, 43.02], [-9.56, -4.37, 43.02], [-6.64, -5.41, 43.25], [-5.32, -1.21, 43.25], [-12.37, -3.31, 43.11], [-8.8, -7.12, 42.47], [-11.68, -5.89, 42.47], [-10.21, -1.75, 42.46], [-1.75, -4.86, 42.47], [-7.25, -2.89, 42.31], [-4.72, -3.73, 42.32], [-6.43, -4.68, 41.66], [-11.89, -1.92, 41.74], [-5.54, -1.95, 41.65], [-12.86, -4.71, 41.75], [-11.16, -3.74, 40.95], [-13.59, -2.88, 40.95], [-8.05, -4.94, 40.83], [-3.92, -1.68, 40.82], [-13.83, -12.26, 40.81], [-6.66, -0.75, 40.82], [-5.98, -3.31, 40.13], [-11.67, -1.26, 40.07], [-13.08, -5.36, 40.07], [-11.71, -10.68, 39.95], [-8.78, -2.32, 39.95], [-10.24, -6.5, 39.94], [-12.37, -3.31, 38.32], [-6.66, -5.49, 38.29], [-5.31, -1.13, 38.29], [-10.91, -8.59, 38.29], [-9.56, -4.42, 38.29], [-8.11, -0.12, 38.09], [-4.52, -3.96, 37.45], [-7.45, -2.66, 37.45], [-10.31, -11.3, 37.43], [-10.17, -1.69, 37.44], [-11.46, -6.09, 37.39], [-9.03, -6.92, 37.38], [-10.69, -7.88, 36.64], [-11.92, -11.52, 36.62], [-9.79, -5.13, 36.64], [-8.56, -1.49, 36.62], [-6.9, -0.53, 35.88], [-13.59, -12.48, 35.88], [-12.3, -8.09, 35.82], [-8.18, -4.91, 35.82], [-1.06, -2.66, 35.8], [-10.91, -3.96, 35.81], [-10.24, -6.5, 35.16], [-11.7, -10.81, 34.97], [-8.79, -2.2, 34.97], [-11.69, -1.13, 34.97], [-13.06, -5.49, 34.97], [-5.98, -3.31, 34.94], [-8.11, -0.12, 33.29], [-10.92, -8.68, 33.27], [-9.57, -4.32, 33.27], [-6.65, -5.4, 33.27], [-5.3, -1.23, 33.27], [-12.37, -3.31, 33.07], [-8.78, -7.15, 32.43], [-11.71, -5.86, 32.43], [-10.31, -1.72, 32.41], [-1.65, -4.89, 32.42], [-7.2, -2.9, 32.36], [-4.77, -3.72, 32.36], [-6.43, -4.69, 31.62], [-11.92, -1.93, 31.6], [-5.53, -1.93, 31.61], [-12.82, -4.69, 31.6], [-11.16, -3.72, 30.85], [-13.59, -2.89, 30.86], [-8.04, -4.89, 30.8], [-3.92, -1.72, 30.8], [-13.84, -12.25, 30.78], [-6.65, -0.76, 30.79], [-5.98, -3.31, 30.14], [-11.7, -1.23, 29.95], [-13.05, -5.39, 29.95], [-11.69, -10.71, 29.95], [-8.79, -2.29, 29.95], [-10.24, -6.51, 29.92], [-12.42, -3.32, 28.29], [-6.65, -5.5, 28.3], [-5.24, -1.09, 28.27], [-10.9, -8.6, 28.18], [-9.51, -4.44, 28.18], [-8.12, -0.14, 28.01], [-4.48, -3.94, 27.46], [-7.44, -2.64, 27.4], [-10.31, -11.27, 27.33], [-10.17, -1.79, 27.38], [-11.46, -6.11, 27.33], [-9.0, -6.93, 27.33], [-10.69, -7.93, 26.51], [-11.94, -11.54, 26.58], [-9.78, -5.13, 26.52], [-8.58, -1.51, 26.55], [-6.93, -0.5, 25.77], [-13.67, -12.55, 25.81], [-12.35, -8.13, 25.78], [-8.17, -4.89, 25.68], [-1.11, -2.71, 25.78], [-10.96, -3.96, 25.77], [-10.23, -6.54, 25.19], [-11.94, -10.8, 24.95], [-8.73, -2.24, 24.91], [-11.73, -1.28, 25.21], [-13.02, -5.62, 25.12], [-5.95, -3.23, 25.24], [-3.85, -6.51, 43.01], [-2.4, -2.24, 43.02], [-5.3, -10.76, 43.02], [-15.16, -11.8, 43.25], [-13.84, -7.6, 43.25], [-8.11, -9.71, 43.11], [-0.28, -0.73, 42.47], [-7.42, -12.28, 42.47], [-5.95, -8.14, 42.46], [-10.27, -11.26, 42.47], [-15.77, -9.29, 42.31], [-13.24, -10.12, 42.32], [-14.95, -11.07, 41.66], [-7.63, -8.31, 41.74], [-14.06, -8.34, 41.65], [-8.6, -11.1, 41.75], [-6.9, -10.14, 40.95], [-9.33, -9.27, 40.95], [-3.79, -11.33, 40.83], [-12.44, -8.07, 40.82], [-5.31, -5.87, 40.81], [-2.4, -7.14, 40.82], [-14.51, -9.7, 40.13], [-7.41, -7.65, 40.07], [-8.82, -11.75, 40.07], [-3.19, -4.29, 39.95], [-4.52, -8.71, 39.95], [-1.72, -0.11, 39.94], [-8.11, -9.7, 38.32], [-15.18, -11.88, 38.29], [-13.83, -7.52, 38.29], [-2.39, -2.2, 38.29], [-5.3, -10.81, 38.29], [-3.85, -6.51, 38.09], [-13.04, -10.35, 37.45], [-3.19, -9.05, 37.45], [-1.79, -4.91, 37.43], [-5.91, -8.08, 37.44], [-7.2, -12.48, 37.39], [-0.51, -0.53, 37.38], [-2.17, -1.49, 36.64], [-3.4, -5.13, 36.62], [-5.53, -11.52, 36.64], [-4.3, -7.88, 36.62], [-2.64, -6.92, 35.88], [-5.07, -6.09, 35.88], [-3.78, -1.7, 35.82], [-3.92, -11.3, 35.82], [-9.58, -9.05, 35.8], [-6.65, -10.35, 35.81], [-1.72, -0.11, 35.16], [-3.18, -4.42, 34.97], [-4.53, -8.59, 34.97], [-7.43, -7.52, 34.97], [-8.79, -11.88, 34.97], [-14.5, -9.7, 34.94], [-3.85, -6.51, 33.29], [-2.4, -2.29, 33.27], [-5.31, -10.71, 33.27], [-15.17, -11.79, 33.27], [-13.82, -7.62, 33.27], [-8.11, -9.7, 33.07], [-13.04, -0.76, 32.43], [-7.45, -12.25, 32.43], [-6.05, -8.11, 32.41], [-10.17, -11.28, 32.42], [-15.72, -9.29, 32.36], [-13.29, -10.11, 32.36], [-14.95, -11.08, 31.62], [-7.66, -8.32, 31.6], [-14.05, -8.32, 31.61], [-8.56, -11.08, 31.6], [-6.9, -10.12, 30.85], [-9.33, -9.28, 30.86], [-3.78, -11.28, 30.8], [-12.44, -8.11, 30.8], [-5.32, -5.86, 30.78], [-15.17, -7.15, 30.79], [-14.5, -9.7, 30.14], [-7.44, -7.62, 29.95], [-8.79, -11.78, 29.95], [-3.17, -4.32, 29.95], [-4.53, -8.68, 29.95], [-1.72, -0.12, 29.92], [-8.1, -9.68, 28.31], [-15.24, -11.92, 28.3], [-13.82, -7.47, 28.29], [-2.48, -2.14, 28.18], [-5.22, -10.85, 28.24], [-3.82, -6.48, 28.11], [-13.06, -10.4, 27.47], [-3.19, -9.03, 27.47], [-1.78, -4.84, 27.34], [-5.88, -8.12, 27.46], [-7.2, -12.4, 27.32], [-0.53, -0.57, 27.35], [-2.21, -1.48, 26.5], [-3.4, -5.11, 26.55], [-5.49, -11.48, 26.56], [-4.28, -7.83, 26.62], [-2.6, -6.88, 25.93], [-5.13, -6.08, 25.98], [-3.9, -1.59, 25.81], [-3.82, -11.35, 25.85], [-9.52, -9.1, 25.75], [-6.61, -10.24, 25.87], [-1.69, -0.08, 25.16], [-3.37, -4.38, 24.91], [-4.47, -8.54, 24.97], [-7.34, -7.51, 25.21], [-8.7, -11.65, 25.13], [-14.58, -9.74, 25.25]], "largest_force_eV_per_A": 0.028}, "run_times": ["structure search with the learned potential PET-MAD and D3 (332 atoms): 1,168 s on 16 vCPUs (AMD EPYC).", "r²SCAN+rVV10 potentials and edges of a bulk crystal in our DFT code, 2 runs (2 to 28 atoms): 4 to 11 s each on 16 vCPUs (AMD EPYC, Intel Xeon).", "HSE06 band edges of a bulk crystal in our DFT code (2 atoms): 4 s on 16 vCPUs (AMD EPYC).", "HSE06 band edges of a bulk crystal in our DFT code (28 atoms): 9 s on 60 vCPUs (AMD EPYC).", "r²SCAN+rVV10 relaxation of a slab in our DFT code (332 atoms): 1,341 s on 60 vCPUs (AMD EPYC).", "r²SCAN+rVV10 single point of a slab in our DFT code (332 atoms): 285 s on 60 vCPUs (AMD EPYC).", "r²SCAN+rVV10 relaxation of a slab in our DFT code, 2 runs (108 to 224 atoms): 190 to 255 s each on 16 vCPUs (AMD EPYC, Intel Xeon).", "r²SCAN+rVV10 single point of a slab in our DFT code, 2 runs (108 to 224 atoms): 62 to 178 s each on 16 vCPUs (AMD EPYC, Intel Xeon)."]}